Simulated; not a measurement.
{"formula": "RbAcTe2O8", "space_group": "C2/m", "property": "Bader charges", "method": {"name": "r²SCAN, with Bader's analysis of the density", "program": "our DFT code", "known_error": "In our tests on over 100 crystals, our DFT code's and VASP's mean charges of an element differed by 0.01 e in the median, and by about 0.3 e at most, in perchlorates, where our DFT code's match a calculation with all the electrons."}, "notes": ["Sites are numbered by element in the order of the structure's list, and are given only where an element's atoms differ by 0.05 e or more.", "A Bader charge is not an oxidation state: in a salt it's usually smaller, and in an alloy it also counts how the atoms share the space.", "Our own script averages the atoms' charges, and gives any maximum of the density on a bond between two like atoms of a non-metal or metalloid to those atoms.", "The values leave out spin–orbit coupling.", "The remaining notes are on the crystal's structure and ground state.", "The gap in r²SCAN is typically 20 to 30% too narrow, by our tests."], "structure": {"cell": {"a": 10.816, "b": 11.036, "c": 7.674, "beta": 124.31}, "sites": [["Rb", "4i", 0.1808, 0, 0.5334], ["Ac", "4g", 0, 0.2116, 0], ["Te", "4h", 0, 0.3456, 0.5], ["Te", "4i", 0.2954, 0, 0.0714], ["O", "4i", 0.0877, 0, 0.9168], ["O", "4i", 0.4828, 0, 0.6523], ["O", "8j", 0.0532, 0.2446, 0.3644], ["O", "8j", 0.1719, 0.3758, 0.0576], ["O", "8j", 0.2077, 0.3783, 0.7305]], "relaxed_in": "r²SCAN", "starting_structure": "a guess, made by putting other elements into another crystal's structure, and relaxing or resizing it with learned potentials"}, "values": {"mean_charges_e": {"Rb": 0.89, "Ac": 2.43, "Te": 3.34, "O": -1.25}, "charges_of_unlike_sites_e": {"O1": -1.3, "O2": -1.2, "O3": -1.25, "O4": -1.27, "O5": -1.23}, "mean_basin_volumes_Å3": {"Rb": 25.2, "Ac": 21.6, "Te": 9.2, "O": 15.5}}, "ground_state": {"method": "r²SCAN", "program": "our DFT code", "energy_above_hull_meV_per_atom": 0, "magnetic_order": "none"}, "run_times": {"this_property": ["Our DFT code, r²SCAN single point with Bader charges (24 atoms, 100 k-points): 32 s on 16 vCPUs (Intel Xeon)."]}}